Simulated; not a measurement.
{"formula": "YP7", "space_group": "P2_1/c", "property": "Seebeck coefficient against doping and temperature", "of": {"carriers": "holes"}, "method": {"name": "Boltzmann equation at a constant relaxation time, on HSE06's bands with spin–orbit coupling, as our own script fitted them to its levels and r²SCAN's", "program": "The DFT code and BoltzTraP2 26.3.1", "known_error": "In our tests on 16 doped crystals with gaps under 1 eV in r²SCAN, it missed 66 measured coefficients by 20 μV/K in the median, and nine in ten by under 70. Our checks add no k-points between the lines that a note describes, so a value can occasionally be off by several times what they show, above all where many bands cross near an edge, as in a supercell."}, "notes": ["Each mass is that of one parabolic band with as many holes and the same conductivity or Seebeck coefficient. Those are of the holes alone, and count the undoped crystal's own among them.", "The values without an axis are for grains of all orientations side by side. In so low a symmetry the axes are the conductivity's principal ones, which are found anew at each doping and temperature.", "While one sign of carrier conducts, the coefficient depends on how the relaxation time changes with energy, and not on its length. The second set of values has scattering in proportion to the density of states, which in doped crystals missed measurements by more, nearly always falling short, and sometimes had the wrong sign.", "The highest power factor is sought among the dopings of 10¹⁷ to 10²¹ per cm³ that give the coefficient the carriers' own sign, and leave the Fermi level within 0.5 eV of the gap.", "Doping only moves the Fermi level in the static crystal's bands, which is crude at 10²¹ per cm³. Phonon drag and polarons are left out, and whether the crystal can be so doped or so heated isn't calculated."], "caution": "Some of these results are doubtful; see the notes after them.", "structure": {"cell": {"a": 6.787, "b": 11.562, "c": 10.046, "beta": 128.75}, "sites": [["Y", "4e", 0.1107, 0.152, 0.2166], ["P", "4e", 0.1653, 0.0131, 0.5052], ["P", "4e", 0.2545, 0.5969, 0.6713], ["P", "4e", 0.2834, 0.72, 0.2503], ["P", "4e", 0.3064, 0.1905, 0.0282], ["P", "4e", 0.3068, 0.0321, 0.9092], ["P", "4e", 0.3066, 0.6619, 0.0494], ["P", "4e", 0.361, 0.1155, 0.738]], "relaxed_in": "r²SCAN", "starting_structure": "a guess, made by putting other elements into another crystal's structure, and relaxing or resizing it with learned potentials"}, "values": {"net_doping_per_cm3": [1e+18, 1e+19, 1e+20, 1e+21], "seebeck_coefficient_microvolt_per_K": {"300 K": [579, 381, 189, 43], "600 K": [654, 456, 260, 84], "900 K": [591, 498, 302, 117]}, "seebeck_coefficient_with_scattering_by_density_of_states_microvolt_per_K": {"300 K": [538, 341, 156, -6], "600 K": [610, 411, 215, 32], "900 K": [505, 453, 258, 73]}, "seebeck_coefficient_by_axis_microvolt_per_K": {"best conducting": {"300 K": [580, 382, 188, 35], "600 K": [646, 448, 251, 68], "900 K": [634, 485, 288, 95]}, "second": {"300 K": [582, 384, 192, 35], "600 K": [652, 454, 256, 73], "900 K": [490, 491, 296, 107]}, "third": {"300 K": [566, 370, 191, null], "600 K": [693, 496, 304, 147], "900 K": [672, 558, 363, 179]}}, "conductivity_over_relaxation_time_1e18_per_ohm_m_s": {"300 K": [0.037, 0.37, 3.6, 25], "600 K": [0.03, 0.3, 2.9, 21], "900 K": [0.026, 0.23, 2.3, 17]}, "conductivity_over_relaxation_time_by_axis_1e18_per_ohm_m_s": {"best conducting": {"300 K": [0.062, 0.62, 6.1, 39], "600 K": [0.05, 0.5, 4.8, 32], "900 K": [0.04, 0.37, 3.5, 25]}, "second": {"300 K": [0.035, 0.35, 3.5, 24], "600 K": [0.029, 0.29, 2.8, 20], "900 K": [0.027, 0.22, 2.2, 16]}, "third": {"300 K": [0.012, 0.12, 1.1, null], "600 K": [0.011, 0.11, 1.1, 11], "900 K": [0.012, 0.11, 1.1, 11]}}, "undoped_seebeck_coefficient_microvolt_per_K": {"600 K": -48, "900 K": -108}, "undoped_seebeck_coefficient_with_scattering_by_density_of_states_microvolt_per_K": {"600 K": -246, "900 K": -259}, "undoped_seebeck_coefficient_by_axis_microvolt_per_K": {"best conducting": {"600 K": -444, "900 K": -382}, "second": {"600 K": 648, "900 K": 382}, "third": {"600 K": null, "900 K": null}}, "undoped_conductivity_over_relaxation_time_1e18_per_ohm_m_s": {"600 K": 0.00021, "900 K": 0.013}, "undoped_conductivity_over_relaxation_time_by_axis_1e18_per_ohm_m_s": {"best conducting": {"600 K": 0.00036, "900 K": 0.023}, "second": {"600 K": 0.00019, "900 K": 0.011}, "third": {"600 K": 6.9e-05, "900 K": 0.0052}}, "undoped_carriers_of_each_sign_per_cm3": {"600 K": 3300000000000000.0, "900 K": 2.4e+17}, "fermi_level_below_the_valence_band_top_eV": {"300 K": [-0.11, -0.05, 0.02, 0.16], "600 K": [-0.28, -0.16, -0.03, 0.14], "900 K": [-0.47, -0.29, -0.11, 0.11]}, "conductivity_mass_in_electron_masses": {"300 K": [0.77, 0.77, 0.79, 1.1], "600 K": [0.94, 0.94, 0.97, 1.4], "900 K": [1.2, 1.2, 1.2, 1.6]}, "seebeck_mass_in_electron_masses": {"300 K": [1.9, 1.9, 1.9, 1.4], "600 K": [1.7, 1.7, 1.7, 1.5], "900 K": [1.6, 1.6, 1.6, 1.4]}, "highest_power_factor_over_relaxation_time_1e10_W_per_m_K2_s": {"300 K": 13, "600 K": 23, "900 K": 29}, "doping_at_that_power_factor_per_cm3": {"300 K": 1e+20, "600 K": 3e+20, "900 K": 4e+20}, "seebeck_coefficient_at_that_power_factor_microvolt_per_K": {"300 K": 162, "600 K": 175, "900 K": 185}, "gap_of_these_bands_eV": 1.14}, "ground_state": {"method": "r²SCAN", "program": "dft", "energy_above_hull_meV_per_atom": 49, "magnetic_order": "none"}, "notes_on_the_results": {"notes": ["The bands are r²SCAN's, corrected by a fit to HSE06's own levels at 36 k-points. Near the edges the fit misses a point that is left out of it by about 5 meV, on average.", "The bands have a gap of 1.14 eV, against a gap of 0.77 eV in r²SCAN with spin–orbit coupling.", "Within 0.3 eV of their top, the valence bands have maxima at a point near k = (0.22, 0.33, 0.2) (4 valleys). Here k is in the reciprocal axes of the conventional cell. Valleys with a barrier of under 15 meV between them count as one. Where two bands cross, the interpolation can make the crossing look like a valley.", "The sums count the calculated bands' states within 1.2 eV of the band edges, with BoltzTraP2's limit on the Fermi function's argument (fd._FD_XMAX) set to 60. For the second set, our script finds the mean squared velocity at each energy in bins of 0.005 meV, on up to eight randomly shifted k-meshes.", "BoltzTraP2 interpolated the bands from 660 k-points that symmetry leaves distinct, and misses further points near the edges by about 2 meV. The crystal's lattice planes lie up to 11.6 Å apart, so each k-point near a band edge was put on a line of 12 across the zone, at right angles to those planes. As a check, the sums were repeated with lines of half as many, and with a Fourier series that is smoother from one line to the next, each time with other random shifts. That changes the given tables of Seebeck coefficients and conductivities by 5% or less, with a coefficient's size taken as at least 86 μV/K and at most 500. Any that it changes by over 5%, or doesn't give, is null, as is an axis's coefficient wherever its conductivity is. So is any mass or power factor that rests on one, or itself changes by over 10%, or whose best doping isn't settled.", "The undoped crystal's own electrons and holes change the coefficient by 10 μV/K or more up to 10¹⁸ per cm³ at 900 K, and the second set's often at heavier doping and lower temperature too. Those values hang on the gap, and on giving electrons and holes the same relaxation time.", "The undoped values hang on the gap, and the coefficient above all on the assumption that electrons and holes have the same relaxation time. At 600 K they hold only for a perfect crystal, since a real one's defects can outnumber so few carriers. At 300 K so few carriers cross the gap that they aren't given.", "The remaining notes are on the crystal's structure and ground state.", "At its size, the gap in r²SCAN is typically 20 to 40% too narrow, by our tests, and can be under half the real one."]}, "run_times": {"this_property": ["r²SCAN+SOC single point with band energies, 10 runs (32 atoms, 36 k-points): from 25 s (bands at 6 k-points) to 7.6 min (bands at 59 k-points) on 16 vCPUs, summing to 24 min.", "Gaussian-process model of a hybrid's correction to the bands, 3 runs: 3 to 4 s each on 4 vCPUs (Intel Xeon), summing to 10 s.", "HSE06+SOC single point with band energies, 4 runs (32 atoms, 8 k-points, light settings): from 2.7 min to 5.3 min (both of those: bands at 6 k-points) on 32 vCPUs (Intel Xeon), summing to 15 min.", "r²SCAN+SOC single point with band energies, 4 runs (32 atoms, 36 k-points): from 96 s to 1.9 min (both of those: bands at 64 k-points) on 16 vCPUs (Intel Xeon), summing to 6.8 min.", "BoltzTraP2, band interpolation and Boltzmann transport, 3 runs (32 atoms, 16 bands): from 8 s (660 irreducible k-points) to 10 s (526 irreducible k-points) on 4 vCPUs (AMD EPYC), summing to 28 s.", "BoltzTraP2, band interpolation and search for valleys (32 atoms, 16 bands, 412 irreducible k-points): 3 s on 4 vCPUs (AMD EPYC).", "Together these used 16 vCPU-hours."]}}